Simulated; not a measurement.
{"series": "Paramagnetic pairs with Ca on a site of Al in α-Al₂O₃, at the charge +2", "what_changes": "its partner (a small v is a vacancy)", "about": "These values are gathered from the members' own records, and the series may have further members that aren't given here. A pair of members is compared in the methods that have both. The methods disagree on it if two put it in opposite orders, each by more than any stated margin, and it's otherwise too close to tell if one is within that margin. Signs are counted likewise. A percentage is null where the mean size is within the margin. Agreement between methods doesn't show that they're right.", "quantities": [{"quantity": "the principal hyperfine coupling of ²⁷Al, for the shell and along the axis where it's largest in HSE06, in MHz", "methods_and_checks": ["These are calculated by DFT in VASP, in HSE06, a dielectric-dependent PBE0, r²SCAN and PBEsol, all at HSE06's static structure, with no spin–orbit coupling. Even in the hybrids, a small isotropic part can be off by tens of per cent or more for that reason, as each record's tests on radicals show. Each cell has one k-point. For the same spin density a coupling goes as 1/S. Against measured couplings, HSE06's median error in size was 7% for nuclei other than transition-metal guests' own, which passed our check, and 39% for those, which missed it: d³ and d⁵ ions were too small, and the d⁷ and d⁸ ions of Co, Ni and Cu too large."], "members": [{"member": "Cl_O, S = 1", "HSE06": -13.7, "DD-PBE0": -15.2, "r²SCAN": -10.4, "PBEsol": -8.07}, {"member": "Cu_i, S = 1", "note": "the PAW file's error in its metal's a is large", "HSE06": -6.56, "DD-PBE0": -6.91, "r²SCAN": -5.53, "PBEsol": -5.48}, {"member": "F_O, S = 1", "HSE06": -12.9, "DD-PBE0": -14.2, "r²SCAN": -9.97, "PBEsol": -7.95}, {"member": "Ge_Al, S = 1", "HSE06": -12.7, "DD-PBE0": -14.2, "r²SCAN": -9.86, "PBEsol": -7.71}, {"member": "H_i, S = 1", "HSE06": -12.7, "DD-PBE0": -14.1, "r²SCAN": -9.71, "PBEsol": -7.56}, {"member": "Hf_Al, S = 1", "HSE06": -12.4, "DD-PBE0": -13.8, "r²SCAN": -9.68, "PBEsol": -7.61}, {"member": "Si_Al, S = 1", "HSE06": -12.7, "DD-PBE0": -14.2, "r²SCAN": -9.87, "PBEsol": -7.71}, {"member": "Zr_Al, S = 1", "note": "a small coupling of Zr is rough", "HSE06": -12.6, "DD-PBE0": -14.0, "r²SCAN": -9.84, "PBEsol": -7.82}, {"member": "v_O, S = 1/2", "HSE06": -23.9, "DD-PBE0": -24.4, "r²SCAN": -21.6, "PBEsol": -17.5}], "agreement": {"margin": 1.0, "all methods": {"on_each_member's_sign": {"agree": 9, "disagree": 0}, "on_each_pair's_order": {"agree": 15, "disagree": 0, "too_close_to_tell": 21}}, "DD-PBE0 against HSE06": {"on_each_member's_sign": {"agree": 9, "disagree": 0}, "on_each_pair's_order": {"agree": 17, "disagree": 0, "too_close_to_tell": 19}, "mean_difference": -1.21, "mean_absolute_difference_as_percent_of_the_mean_size": 9.0, "mean_absolute_difference_in_changes_between_members_as_percent_of_their_mean_size": 10.8}, "r²SCAN against HSE06": {"on_each_member's_sign": {"agree": 9, "disagree": 0}, "on_each_pair's_order": {"agree": 15, "disagree": 0, "too_close_to_tell": 21}, "mean_difference": 2.63, "mean_absolute_difference_as_percent_of_the_mean_size": 19.7, "mean_absolute_difference_in_changes_between_members_as_percent_of_their_mean_size": 15.8}, "PBEsol against HSE06": {"on_each_member's_sign": {"agree": 9, "disagree": 0}, "on_each_pair's_order": {"agree": 15, "disagree": 0, "too_close_to_tell": 21}, "mean_difference": 4.75, "mean_absolute_difference_as_percent_of_the_mean_size": 35.6, "mean_absolute_difference_in_changes_between_members_as_percent_of_their_mean_size": 33.3}}}, {"quantity": "the principal hyperfine coupling of ¹⁷O, for the shell and along the axis where it's largest in HSE06, in MHz", "methods_and_checks": ["These are calculated by DFT in VASP, in HSE06, a dielectric-dependent PBE0, r²SCAN and PBEsol, all at HSE06's static structure, with no spin–orbit coupling. Even in the hybrids, a small isotropic part can be off by tens of per cent or more for that reason, as each record's tests on radicals show. Each cell has one k-point. For the same spin density a coupling goes as 1/S. Against measured couplings, HSE06's median error in size was 7% for nuclei other than transition-metal guests' own, which passed our check, and 39% for those, which missed it: d³ and d⁵ ions were too small, and the d⁷ and d⁸ ions of Co, Ni and Cu too large."], "members": [{"member": "Cl_O, S = 1", "HSE06": -123.0, "DD-PBE0": -130.0, "r²SCAN": -128.0, "PBEsol": -91.1}, {"member": "Cu_i, S = 1", "note": "the PAW file's error in its metal's a is large", "HSE06": -54.3, "DD-PBE0": -55.4, "r²SCAN": -57.5, "PBEsol": -48.4}, {"member": "F_O, S = 1", "HSE06": -109.0, "DD-PBE0": -115.0, "r²SCAN": -110.0, "PBEsol": -78.8}, {"member": "Ge_Al, S = 1", "HSE06": -115.0, "DD-PBE0": -121.0, "r²SCAN": -118.0, "PBEsol": -83.6}, {"member": "H_i, S = 1", "HSE06": -115.0, "DD-PBE0": -122.0, "r²SCAN": -119.0, "PBEsol": -84.8}, {"member": "Hf_Al, S = 1", "HSE06": -114.0, "DD-PBE0": -121.0, "r²SCAN": -117.0, "PBEsol": -83.2}, {"member": "Si_Al, S = 1", "HSE06": -116.0, "DD-PBE0": -123.0, "r²SCAN": -119.0, "PBEsol": -84.4}, {"member": "Zr_Al, S = 1", "note": "a small coupling of Zr is rough", "HSE06": -110.0, "DD-PBE0": -116.0, "r²SCAN": -112.0, "PBEsol": -80.8}, {"member": "v_O, S = 1/2", "HSE06": -293.0, "DD-PBE0": -312.0, "r²SCAN": -302.0, "PBEsol": -194.0}], "agreement": {"margin": 1.0, "all methods": {"on_each_member's_sign": {"agree": 9, "disagree": 0}, "on_each_pair's_order": {"agree": 30, "disagree": 0, "too_close_to_tell": 6}}, "DD-PBE0 against HSE06": {"on_each_member's_sign": {"agree": 9, "disagree": 0}, "on_each_pair's_order": {"agree": 30, "disagree": 0, "too_close_to_tell": 6}, "mean_difference": -7.34, "mean_absolute_difference_as_percent_of_the_mean_size": 5.8, "mean_absolute_difference_in_changes_between_members_as_percent_of_their_mean_size": 7.7}, "r²SCAN against HSE06": {"on_each_member's_sign": {"agree": 9, "disagree": 0}, "on_each_pair's_order": {"agree": 30, "disagree": 0, "too_close_to_tell": 6}, "mean_difference": -3.69, "mean_absolute_difference_as_percent_of_the_mean_size": 2.9, "mean_absolute_difference_in_changes_between_members_as_percent_of_their_mean_size": 4.3}, "PBEsol against HSE06": {"on_each_member's_sign": {"agree": 9, "disagree": 0}, "on_each_pair's_order": {"agree": 30, "disagree": 0, "too_close_to_tell": 6}, "mean_difference": 35.6, "mean_absolute_difference_as_percent_of_the_mean_size": 27.9, "mean_absolute_difference_in_changes_between_members_as_percent_of_their_mean_size": 38.1}}}]}